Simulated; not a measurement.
{"step": "SiH2F* → SiH2* + F*", "face": "NiSi(111)", "method": "r²SCAN+rVV10 single points in two plane-wave PAW programs, our DFT code and VASP 6.6.1 (at 600 eV, mostly on its GW or hard potentials, with real-space projectors and from a rough start in RPBE), on a saddle and the minima on its two sides, as rev-vdW-DF2 made them from a learned potential's path. They share the slab of 90 atoms, the k-mesh and the smearing. Both values are without spin, so that they can be compared. rev-vdW-DF2 found no moment at the saddle, though r²SCAN may have a lower, magnetic state. The minima needn't be the lowest states of the reactants and products, and a star marks what is adsorbed. This tests the programs, and says nothing of the functional's own error.", "bonded": {"before": "F to 1 Si; Si to 1 Ni and 1 Si", "top": "F to 1 Si; Si to 1 Ni and 1 Si", "after": "F to 1 Si; Si to 1 Ni and 2 Si"}, "top_above_the_minimum_before_it_eV": {"our DFT code": 0.209, "VASP": 0.206, "difference": "0.003 eV, 1.4% of their mean size"}, "top_above_the_minimum_after_it_eV": {"our DFT code": 0.93, "VASP": 0.938, "difference": "0.008 eV, 0.9% of their mean size"}, "run_times": ["r²SCAN+rVV10 single point on a slab in our DFT code, with a search for lower electronic states, 3 runs (94 atoms): 193 to 216 s each on 16 vCPUs (AMD EPYC)."]}